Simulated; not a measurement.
{"subject": "Diffusion of Cu along the coincidence interface of Ru(0001) with two sheets of graphene", "series": ["Solutes and the host's own atoms diffusing along the coincidence interface of Ru(0001) with two sheets of graphene, in which the moving element changes", "Diffusion of Cu along interfaces of Ru (hcp), in which the liner or cap changes"], "method": "Plane-wave PAW r²SCAN+rVV10, at a cutoff of 450 eV, with no spin–orbit coupling, zero-point energy, tunnelling or entropy. The periodic cell has 155 sites and one defect, 9.7 Å from its images. Its size is fixed, as are the atoms at its second interface, 15.4 Å away through the Ru and 6.3 Å on the other side. The sheets were kept from sliding as a whole. The perfect crystal's cell has 96 sites, and meshes that are about as dense. A learned potential proposed the defect's forms and the hops between them, some of several atoms at once, from 4.5 Å into the Ru, where heights are negative, to 1.0 Å beyond the interface. The guest wasn't tried on the sites of the C or inside that, where it may lie lower. An optimiser of ours then relaxed on r²SCAN+rVV10's forces the forms that might be lowest, and the forms and saddles of the lowest routes, aiming at 0.03 eV/Å, on 6 k-points and with a Gaussian smearing of 0.25 eV. Those runs had no spin. Hops in which atoms pass from site to site in a ring round the cell were left out. Each relaxed hop was traced from end to end, in steps that move no atom by more than about 1 Å, so a short one may have no points but its ends and its top. No frequencies were calculated. Each energy is a single point on 31 k-points, with a search for lower electronic states, extrapolated from a smearing of 0.15 eV. There the program solves a few k-points and interpolates to the rest, and the search's trials take a coarser mesh. The other methods are such single points on r²SCAN+rVV10's deciding structures, on 31 k-points, scaled to their own volume of Ru: rev-vdW-DF2 (390 eV, lengths × 1.0054) and RPBE+D4 (390 eV, lengths × 1.0022). Lengths, charges and moments are r²SCAN+rVV10's. A route is a chain of hops that carries Cu on without end, at least partly along the named direction, and its migration barrier is its highest point over that defect's lowest form. A guest and its vacancy or extra atom travel together, within about half the cell's width, so routes on which they part are left out. Each activation energy counts from the lowest state in its own cell, so where the interface binds the mover it can have a higher one than the crystal and still carry more. An activation energy adds the cost of forming that defect from the lowest state of Cu in the same cell, with the host's atoms taken from or given to the perfect crystal.", "known_errors": "In random cases without a gap, a second search, twice as hard and on another potential, changed the easiest direction's value by 0.03 eV on average (2% of the mean value), and by over 0.1 eV in 4 of 32, and the other direction's by 0.02 eV on average (1% of the mean value), and by over 0.1 eV in 3 of 32. In tests, mostly of metals' grain boundaries, a new search in a cell of about twice the area changed the easiest direction's value by 0.15 eV on average (8% of the mean value), and by over 0.1 eV in 7 of 12, and the other direction's by 0.13 eV on average (6% of the mean value), and by over 0.1 eV in 3 of 11. One ordered boundary or interface at 0 K isn't a real one, which is more disordered and has many routes.", "lab_check": "This sort missed its lab check, of activation energies along wires' interfaces. Differences between liners or caps were off by 0.39 eV, or 128% of their measured size. Real liners and caps are often amorphous, and ours are crystals.", "clean_interface": {"method": "r²SCAN+rVV10", "surface_cells_of_wire_and_partner": [13, 16], "angle_between_their_shortest_lattice_vectors_deg": 13.9, "wire_strain_percent": 0, "partner_principal_strains_percent": [-1.0, -1.0], "wire_thickness_A": 15.4, "partner_thickness_A": 6.3, "wire_atoms_in_a_full_layer": 13, "wire_atoms_added_at_the_interface": 0, "wires_outer_layers": [{"atoms": 13, "spacing_from_the_partners_first_layer_A": 2.46}], "pairs_across_the_interface": {"Ru-C": {"shortest_A": 2.22, "within_2.66_A": {"pairs_per_nm2": 19.5, "mean_A": 2.38}}}, "work_of_separation_J_m2": 0.72, "work_of_parting_one_layer_within_the_wire_J_m2": 6.76, "found_by": "learned potentials' searches over translations and the number of the wire's atoms, with the lowest forms relaxed in r²SCAN+rVV10. The orientation and termination were chosen, and the interface was kept sharp."}, "doubts": ["Some of these results are doubtful; see the notes after them."], "in_the_perfect_crystal": [{"defect": "Cu on a site", "searched": {"PET-MAD": {"starts": 5, "forms": 1}, "r²SCAN+rVV10": {"forms": 1}}, "forms": [{"form": "A", "Cu": {"neighbours_A": {"Ru": [2.64, 2.64, 2.64, 2.64, 2.64, 2.64, 2.7, 2.7, 2.7, 2.7, 2.7, 2.7]}, "next_atom_beyond_those_A": 3.76, "Voronoi_volume_A3": 13.5, "from_the_nearest_Ru_site_A": 0.0, "Bader_charge_e": 0.06}, "over_the_lowest_form_eV": {"r²SCAN+rVV10": 0.0}}], "lowest_form_over_the_lowest_state_of_Cu_here_eV": {"r²SCAN+rVV10": 0.0, "rev-vdW-DF2": 0.0, "RPBE+D4": 0.0}}, {"defect": "Cu in place of Ru, with one Ru vacancy", "searched": {"PET-MAD": {"starts": 40, "forms": 8, "paths": 27}, "r²SCAN+rVV10": {"forms": 6, "paths": 2, "further_tops_looked_at": 2}}, "forms": [{"form": "A", "Cu": {"neighbours_A": {"Ru": [2.61, 2.61, 2.64, 2.66, 2.66, 2.66, 2.66, 2.69, 2.69, 2.71, 2.71]}, "next_atom_beyond_those_A": 3.74, "Voronoi_volume_A3": 14.4, "from_the_nearest_Ru_site_A": 0.03, "Bader_charge_e": 0.05}, "emptiest_Ru_site_before_it_was_emptied": {"neighbours_A": {"Ru": [2.63, 2.63, 2.63, 2.63, 2.63, 2.63, 2.7, 2.7, 2.7, 2.7, 2.7, 2.7]}, "next_atom_beyond_those_A": 3.77, "Voronoi_volume_A3": 13.4}, "nearest_atom_to_that_site_now_A": 2.6, "Cu_to_that_A": 2.61, "over_the_lowest_form_eV": {"r²SCAN+rVV10": 0.0}}, {"form": "B", "Cu": {"neighbours_A": {"Ru": [2.63, 2.63, 2.63, 2.63, 2.64, 2.64, 2.68, 2.69, 2.7, 2.71, 2.75]}, "next_atom_beyond_those_A": 3.73, "Voronoi_volume_A3": 14.4, "from_the_nearest_Ru_site_A": 0.02, "Bader_charge_e": 0.04}, "emptiest_Ru_site_before_it_was_emptied": {"neighbours_A": {"Ru": [2.63, 2.63, 2.63, 2.63, 2.63, 2.63, 2.7, 2.7, 2.7, 2.7, 2.7, 2.7]}, "next_atom_beyond_those_A": 3.77, "Voronoi_volume_A3": 13.4}, "nearest_atom_to_that_site_now_A": 2.6, "Cu_to_that_A": 2.68, "over_the_lowest_form_eV": {"r²SCAN+rVV10": 0.04}}], "lowest_form_over_the_lowest_state_of_Cu_here_eV": {"r²SCAN+rVV10": 2.79, "rev-vdW-DF2": 2.67, "RPBE+D4": 3.08}, "main_hops": [{"hop": 1, "between_forms": ["A", "A"], "atoms_that_move_A": [["Cu", 2.58]], "Cu_at_the_top": {"neighbours_A": {"Ru": [2.41, 2.41, 2.41, 2.41]}, "next_atom_beyond_those_A": 2.96, "Voronoi_volume_A3": 16.9, "Bader_charge_e": 0.15}, "top_over_its_two_ends_eV": {"r²SCAN+rVV10": [1.35, 1.35]}, "top_over_the_lowest_form_eV": {"r²SCAN+rVV10": 1.35}}, {"hop": 2, "between_forms": ["A", "B"], "atoms_that_move_A": [["Ru", 2.58]], "Ru_at_the_top": {"neighbours_A": {"Ru": [2.41, 2.44, 2.45], "Cu": [2.47]}, "next_atom_beyond_those_A": 2.9, "Voronoi_volume_A3": 17.0, "Bader_charge_e": 0.05}, "top_over_its_two_ends_eV": {"r²SCAN+rVV10": [2.16, 2.13]}, "top_over_the_lowest_form_eV": {"r²SCAN+rVV10": 2.16}}], "lowest_route_in_any_direction": {"hops_in_a_repeat": 6, "repeat_A": 4.25, "highest_hop": 2, "migration_barrier_eV": {"r²SCAN+rVV10": 2.16, "rev-vdW-DF2": 2.07, "RPBE+D4": 2.09}}}, {"defect": "Cu as an interstitial, or on a site beside an interstitial Ru atom", "not_calculated": "The learned potential put this defect's forms, and any routes that it found, over 1 eV above another's."}], "at_the_interface": [{"defect": "Cu on a site", "searched": {"PET-MAD": {"starts": 26, "forms": 11}, "r²SCAN+rVV10": {"forms": 4}}, "forms": [{"form": "A", "Cu": {"height_A": -1.24, "neighbours_A": {"Ru": [2.57, 2.58, 2.59, 2.67, 2.68, 2.68, 2.69, 2.7, 2.7], "C": [2.97, 3.01, 3.14, 3.19]}, "next_atom_beyond_those_A": 3.36, "Voronoi_volume_A3": 14.6, "from_the_nearest_Ru_site_A": 0.02, "Bader_charge_e": 0.07}, "over_the_lowest_form_eV": {"r²SCAN+rVV10": 0.0}}], "lowest_form_over_the_lowest_state_of_Cu_here_eV": {"r²SCAN+rVV10": 0.0, "rev-vdW-DF2": 0.0, "RPBE+D4": 0.0}}, {"defect": "Cu in place of Ru, with one Ru vacancy", "searched": {"PET-MAD": {"starts": 240, "forms": 208, "paths": 205}, "r²SCAN+rVV10": {"forms": 26, "paths": 13, "further_tops_looked_at": 23}}, "forms": [{"form": "A", "Cu": {"height_A": -1.26, "neighbours_A": {"Ru": [2.55, 2.56, 2.56, 2.67, 2.7, 2.71, 2.72, 2.72], "C": [2.97, 3.0, 3.1, 3.16]}, "next_atom_beyond_those_A": 3.28, "Voronoi_volume_A3": 15.9, "from_the_nearest_Ru_site_A": 0.03, "Bader_charge_e": 0.07}, "emptiest_Ru_site_before_it_was_emptied": {"height_A": -1.26, "neighbours_A": {"Ru": [2.54, 2.54, 2.56, 2.67, 2.67, 2.7, 2.7, 2.7, 2.7], "C": [2.87, 2.95, 3.12]}, "next_atom_beyond_those_A": 3.19, "Voronoi_volume_A3": 14.4}, "nearest_atom_to_that_site_now_A": 2.5, "Cu_to_that_A": 2.66, "over_the_lowest_form_eV": {"r²SCAN+rVV10": 0.0}}, {"form": "B", "Cu": {"height_A": -1.25, "neighbours_A": {"Ru": [2.55, 2.56, 2.57, 2.68, 2.7, 2.71, 2.71, 2.73], "C": [2.92, 2.99, 3.08, 3.17]}, "next_atom_beyond_those_A": 3.3, "Voronoi_volume_A3": 15.9, "from_the_nearest_Ru_site_A": 0.04, "Bader_charge_e": 0.07}, "emptiest_Ru_site_before_it_was_emptied": {"height_A": -1.22, "neighbours_A": {"C": [2.42, 2.67, 2.86, 3.04, 3.11], "Ru": [2.57, 2.57, 2.59, 2.69, 2.69, 2.7, 2.7, 2.7, 2.7]}, "next_atom_beyond_those_A": 3.38, "Voronoi_volume_A3": 13.5}, "nearest_atom_to_that_site_now_A": 2.51, "Cu_to_that_A": 2.74, "over_the_lowest_form_eV": {"r²SCAN+rVV10": 0.03}}, {"form": "C", "Cu": {"height_A": -1.25, "neighbours_A": {"Ru": [2.55, 2.56, 2.57, 2.68, 2.69, 2.71, 2.71, 2.71], "C": [2.94, 2.96, 3.1, 3.15]}, "next_atom_beyond_those_A": 3.32, "Voronoi_volume_A3": 15.7, "from_the_nearest_Ru_site_A": 0.04, "Bader_charge_e": 0.07}, "emptiest_Ru_site_before_it_was_emptied": {"height_A": -1.18, "neighbours_A": {"C": [2.34, 2.4, 2.82, 2.95], "Ru": [2.6, 2.61, 2.62, 2.68, 2.69, 2.69, 2.7, 2.7, 2.74]}, "next_atom_beyond_those_A": 3.08, "Voronoi_volume_A3": 13.1}, "nearest_atom_to_that_site_now_A": 2.49, "Cu_to_that_A": 2.71, "over_the_lowest_form_eV": {"r²SCAN+rVV10": 0.07}}, {"form": "D", "Cu": {"height_A": -1.25, "neighbours_A": {"Ru": [2.56, 2.57, 2.58, 2.67, 2.71, 2.71, 2.71, 2.74], "C": [2.57, 2.69, 2.99, 3.0, 3.13]}, "next_atom_beyond_those_A": 3.33, "Voronoi_volume_A3": 15.0, "from_the_nearest_Ru_site_A": 0.05, "Bader_charge_e": 0.11}, "emptiest_Ru_site_before_it_was_emptied": {"height_A": -1.22, "neighbours_A": {"C": [2.42, 2.67, 2.86, 3.04, 3.11], "Ru": [2.57, 2.57, 2.59, 2.69, 2.69, 2.7, 2.7, 2.7, 2.7]}, "next_atom_beyond_those_A": 3.38, "Voronoi_volume_A3": 13.5}, "nearest_atom_to_that_site_now_A": 2.55, "Cu_to_that_A": 2.64, "over_the_lowest_form_eV": {"r²SCAN+rVV10": 0.32}}, {"form": "E", "Cu": {"height_A": -1.25, "neighbours_A": {"C": [2.55, 2.73, 2.97, 3.01], "Ru": [2.56, 2.58, 2.6, 2.66, 2.68, 2.69, 2.7, 2.71]}, "next_atom_beyond_those_A": 3.22, "Voronoi_volume_A3": 14.7, "from_the_nearest_Ru_site_A": 0.05, "Bader_charge_e": 0.1}, "emptiest_Ru_site_before_it_was_emptied": {"height_A": -1.18, "neighbours_A": {"C": [2.34, 2.4, 2.82, 2.95], "Ru": [2.6, 2.61, 2.62, 2.68, 2.69, 2.69, 2.7, 2.7, 2.74]}, "next_atom_beyond_those_A": 3.08, "Voronoi_volume_A3": 13.1}, "nearest_atom_to_that_site_now_A": 2.49, "Cu_to_that_A": 2.72, "over_the_lowest_form_eV": {"r²SCAN+rVV10": 0.36}}, {"form": "F", "Cu": {"height_A": -1.25, "neighbours_A": {"Ru": [2.57, 2.57, 2.58, 2.64, 2.66, 2.69, 2.7, 2.72], "C": [2.61, 2.7]}, "next_atom_beyond_those_A": 3.04, "Voronoi_volume_A3": 14.8, "from_the_nearest_Ru_site_A": 0.08, "Bader_charge_e": 0.1}, "emptiest_Ru_site_before_it_was_emptied": {"height_A": -1.24, "neighbours_A": {"C": [2.28, 2.53, 2.84, 2.93], "Ru": [2.56, 2.58, 2.58, 2.68, 2.69, 2.7, 2.7, 2.7, 2.74]}, "next_atom_beyond_those_A": 3.08, "Voronoi_volume_A3": 13.1}, "nearest_atom_to_that_site_now_A": 2.47, "Cu_to_that_A": 2.71, "over_the_lowest_form_eV": {"r²SCAN+rVV10": 0.37}}], "lowest_form_over_the_lowest_state_of_Cu_here_eV": {"r²SCAN+rVV10": 1.09, "rev-vdW-DF2": 1.01, "RPBE+D4": 1.42}, "main_hops": [{"hop": 1, "between_forms": ["E", "F"], "atoms_that_move_A": [["Cu", 2.7]], "Cu_at_the_top": {"height_A": -1.05, "neighbours_A": {"C": [2.26, 2.36], "Ru": [2.39, 2.44, 2.45]}, "next_atom_beyond_those_A": 2.81, "Voronoi_volume_A3": 16.4, "Bader_charge_e": 0.25}, "top_over_its_two_ends_eV": {"r²SCAN+rVV10": [0.93, 0.92]}, "top_over_the_lowest_form_eV": {"r²SCAN+rVV10": 1.29}}, {"hop": 2, "between_forms": ["one that isn't listed", "one that isn't listed"], "atoms_that_move_A": [["Ru", 2.69]], "Ru_at_the_top": {"height_A": -1.06, "neighbours_A": {"C": [2.28, 2.42, 2.65], "Ru": [2.43, 2.46], "Cu": [2.49]}, "next_atom_beyond_those_A": 2.93, "Voronoi_volume_A3": 16.6, "Bader_charge_e": 0.17, "moment_muB": 0.81}, "top_over_the_lowest_form_eV": {"r²SCAN+rVV10": 2.03}}, {"hop": 3, "between_forms": ["D", "E"], "atoms_that_move_A": [["Ru", 2.69]], "Ru_at_the_top": {"height_A": -1.06, "neighbours_A": {"C": [2.27, 2.28, 2.66], "Ru": [2.43, 2.46], "Cu": [2.49]}, "next_atom_beyond_those_A": 2.96, "Voronoi_volume_A3": 16.3, "Bader_charge_e": 0.19, "moment_muB": 0.67}, "top_over_its_two_ends_eV": {"r²SCAN+rVV10": [1.8, 1.76]}, "top_over_the_lowest_form_eV": {"r²SCAN+rVV10": 2.12}}], "lowest_route_along_[2-1-10]": {"hops_in_a_repeat": 14, "repeat_A": {"[2-1-10]": 9.44, "[01-10]": 2.34}, "highest_hop": 3, "migration_barrier_eV": {"r²SCAN+rVV10": 2.12, "rev-vdW-DF2": 2.07, "RPBE+D4": 1.71}}, "lowest_route_along_[01-10]": {"hops_in_a_repeat": 14, "repeat_A": {"[2-1-10]": 9.44, "[01-10]": 2.34}, "highest_hop": 3, "migration_barrier_eV": {"r²SCAN+rVV10": 2.12, "rev-vdW-DF2": 2.07, "RPBE+D4": 1.71}}}, {"defect": "Cu as an interstitial, or on a site beside an interstitial Ru atom", "not_calculated": "The learned potential put this defect's forms, and any routes that it found, over 1 eV above another's."}], "result": {"in the perfect crystal": {"carried_in_r²SCAN+rVV10_by": "Cu in place of Ru, with one Ru vacancy", "activation_energy_eV": {"r²SCAN+rVV10": 4.96, "rev-vdW-DF2": 4.75, "RPBE+D4": 5.17}}, "along [2-1-10]": {"carried_in_r²SCAN+rVV10_by": "Cu in place of Ru, with one Ru vacancy", "activation_energy_eV": {"r²SCAN+rVV10": 3.2, "rev-vdW-DF2": 3.09, "RPBE+D4": 3.13}}, "along [01-10]": {"carried_in_r²SCAN+rVV10_by": "Cu in place of Ru, with one Ru vacancy", "activation_energy_eV": {"r²SCAN+rVV10": 3.2, "rev-vdW-DF2": 3.09, "RPBE+D4": 3.13}}, "easiest_top_over_the_lowest_state_in_the_perfect_crystal_eV": {"r²SCAN+rVV10": 2.2, "rev-vdW-DF2": 2.09, "RPBE+D4": 2.11}, "easiest_direction_less_the_perfect_crystal_eV": {"r²SCAN+rVV10": -1.76, "rev-vdW-DF2": -1.66, "RPBE+D4": -2.04}, "with_the_segregation_energy_counted": {"about": "That difference plus the segregation energy is the change in the activation energy of the flux of Cu, while it's dilute and in equilibrium with the perfect crystal. A strongly bound one soon fills its sites, and then gains less.", "easiest_direction_less_the_perfect_crystal_eV": {"r²SCAN+rVV10": -2.76, "rev-vdW-DF2": -2.66, "RPBE+D4": -3.06}, "agreement": "The methods agree on the sign. In r²SCAN+rVV10, rev-vdW-DF2 and RPBE+D4 that flux has a lower activation energy along the interface. They span 0.40 eV, or 13% of the largest."}, "log10_rates": {"about": "The common logarithm of (kT/h) exp(−E/kT), per second, with that activation energy as E. The prefactor is assumed, and entropies and correlation are left out, so it may be off by a few powers of ten.", "at_100_C": {"easiest direction": {"r²SCAN+rVV10": -30.3, "rev-vdW-DF2": -28.8, "RPBE+D4": -29.4, "spread": 1.5}, "perfect crystal": {"r²SCAN+rVV10": -54.1, "rev-vdW-DF2": -51.3, "RPBE+D4": -56.9, "spread": 5.6}}, "at_400_C": {"easiest direction": {"r²SCAN+rVV10": -10.8, "rev-vdW-DF2": -10.0, "RPBE+D4": -10.3, "spread": 0.8}, "perfect crystal": {"r²SCAN+rVV10": -24.0, "rev-vdW-DF2": -22.4, "RPBE+D4": -25.6, "spread": 3.2}}}}, "structures": {"of": "Cu in place of Ru, with one Ru vacancy, at the interface, relaxed in r²SCAN+rVV10", "cell_A": [[9.4387, 2.3355, 0.0], [-6.7419, 7.0064, 0.0], [-5.3935, 1.557, 21.6788]], "interface_at_z_A": 10.84, "symbols": "C C C C C C C C C C C C C C C C C C C C C C C C C C C C C C C C Ru Ru Ru Ru Ru Ru Ru Ru Ru Ru Ru Ru Ru C C C C C C C C C C C C C C C C C C C C C C C C C C C C C C C C Ru Ru Ru Ru Ru Ru Ru Ru Ru Ru Ru Ru Ru Ru Ru Ru Ru Ru Ru Ru Ru Ru Ru Ru Ru Ru Ru Ru Ru Ru Ru Ru Ru Ru Ru Ru Ru Ru Ru Ru Ru Ru Ru Ru Ru Ru Ru Ru Ru Ru Ru Ru Ru Ru Ru Ru Ru Ru Ru Ru Ru Ru Ru Ru Ru Ru Ru Ru Ru Ru Ru Ru Ru Ru Ru Ru Cu", "lowest_form_A": [[-4.4, 7.6, 15.32], [-3.39, 8.57, 15.37], [-2.72, 5.85, 15.49], [-1.71, 6.82, 15.56], [-2.05, 8.18, 15.49], [-1.03, 9.15, 15.47], [-1.03, 4.09, 15.49], [-0.02, 5.06, 15.56], [-0.36, 6.43, 15.62], [0.66, 7.4, 15.56], [0.32, 8.76, 15.49], [-8.11, 7.4, 15.37], [0.65, 2.34, 15.32], [1.66, 3.31, 15.37], [1.33, 4.67, 15.49], [2.34, 5.65, 15.47], [2.0, 7.01, 15.49], [-6.42, 5.65, 15.37], [-6.76, 7.01, 15.32], [-5.75, 7.98, 15.28], [3.01, 2.92, 15.36], [4.02, 3.9, 15.39], [3.69, 5.26, 15.4], [-4.74, 3.9, 15.39], [-5.08, 5.26, 15.36], [-4.07, 6.24, 15.37], [5.37, 3.51, 15.4], [-3.05, 2.14, 15.39], [-3.39, 3.51, 15.4], [-2.38, 4.48, 15.47], [-1.71, 1.75, 15.36], [-0.7, 2.73, 15.37], [3.69, 4.09, 18.67], [-7.1, 4.09, 18.67], [-8.45, 6.44, 18.67], [-3.05, 1.76, 18.67], [-4.41, 4.09, 18.67], [-5.76, 6.43, 18.68], [-7.1, 8.77, 18.68], [-1.71, 4.09, 18.67], [-3.06, 6.42, 18.67], [-4.4, 8.76, 18.68], [1.0, 4.09, 18.67], [-0.36, 6.43, 18.65], [-1.71, 8.77, 18.67], [-4.37, 7.58, 11.82], [-3.03, 7.19, 12.1], [-2.69, 5.84, 12.22], [-1.35, 5.45, 12.45], [-2.03, 8.16, 12.12], [-0.68, 7.78, 12.29], [-1.01, 4.1, 12.36], [0.33, 3.72, 12.26], [-0.34, 6.43, 12.47], [1.01, 6.05, 12.4], [0.32, 8.75, 12.13], [-7.78, 6.04, 12.12], [0.66, 2.38, 11.91], [-4.73, 8.97, 11.83], [1.33, 4.69, 12.25], [2.66, 4.31, 11.94], [2.0, 7.03, 12.22], [-6.1, 4.3, 11.96], [-6.77, 7.01, 11.83], [-5.41, 6.62, 11.8], [3.02, 2.93, 11.86], [-2.37, 9.52, 11.9], [3.68, 5.27, 11.89], [-4.39, 2.54, 11.8], [-5.07, 5.26, 11.85], [-3.69, 4.88, 11.97], [5.39, 3.5, 11.85], [-9.45, 7.77, 11.88], [-3.37, 3.52, 11.96], [-2.01, 3.14, 12.07], [-1.69, 1.78, 11.9], [-7.09, 8.39, 11.86], [2.34, 4.87, 20.72], [0.99, 7.21, 20.71], [-9.79, 7.21, 20.71], [-4.4, 2.54, 20.72], [-5.75, 4.87, 20.71], [-7.1, 7.21, 20.71], [-1.71, 2.54, 20.72], [-3.05, 4.87, 20.72], [-4.4, 7.21, 20.71], [-5.74, 9.54, 20.71], [-0.36, 4.88, 20.71], [-1.7, 7.21, 20.71], [-3.05, 9.54, 20.71], [-0.35, 0.2, 1.17], [-1.7, 2.54, 1.17], [-3.04, 4.88, 1.16], [-4.39, 7.21, 1.17], [1.0, 2.54, 1.17], [-0.35, 4.88, 1.18], [-1.7, 7.21, 1.16], [3.7, 2.55, 1.17], [2.35, 4.88, 1.16], [1.0, 7.21, 1.18], [6.39, 2.54, 1.17], [5.04, 4.88, 1.16], [3.7, 7.21, 1.17], [7.74, 3.32, 3.31], [-3.04, 3.32, 3.32], [-4.39, 5.66, 3.3], [1.0, 0.99, 3.3], [-0.35, 3.32, 3.3], [-1.69, 5.66, 3.31], [-3.04, 8.0, 3.3], [2.35, 3.33, 3.31], [1.0, 5.66, 3.3], [-0.35, 7.99, 3.31], [5.05, 3.33, 3.3], [3.7, 5.66, 3.32], [2.35, 8.0, 3.3], [-7.08, 7.21, 5.44], [-1.69, 2.54, 5.44], [-3.04, 4.88, 5.44], [-4.39, 7.22, 5.44], [1.01, 2.55, 5.43], [-0.34, 4.89, 5.44], [-1.69, 7.22, 5.43], [3.7, 2.56, 5.44], [2.35, 4.89, 5.44], [1.0, 7.22, 5.45], [6.4, 2.54, 5.44], [5.05, 4.89, 5.45], [3.7, 7.22, 5.45], [-1.68, 0.98, 7.57], [-3.02, 3.33, 7.57], [-4.37, 5.68, 7.55], [-5.72, 7.99, 7.54], [-0.35, 3.34, 7.53], [-1.67, 5.67, 7.56], [-3.03, 8.02, 7.55], [2.33, 3.33, 7.57], [1.01, 5.7, 7.56], [-0.3, 7.98, 7.58], [5.06, 3.32, 7.55], [3.7, 5.68, 7.57], [2.33, 7.96, 7.59], [-7.05, 7.18, 9.58], [-1.68, 2.54, 9.64], [-3.05, 4.89, 9.62], [-4.35, 7.26, 9.58], [0.96, 2.54, 9.6], [-1.67, 7.25, 9.59], [3.72, 2.58, 9.62], [2.38, 4.86, 9.64], [-0.32, 9.59, 9.62], [5.06, 4.88, 9.57], [-5.68, 4.88, 9.64], [-0.33, 4.88, 9.58]], "top_of_the_easiest_route_A": [[-4.4, 7.6, 15.32], [-3.39, 8.57, 15.37], [-2.72, 5.85, 15.49], [-1.71, 6.82, 15.56], [-2.05, 8.18, 15.49], [-1.03, 9.15, 15.47], [-1.03, 4.09, 15.49], [-0.02, 5.06, 15.56], [-0.36, 6.43, 15.62], [0.66, 7.4, 15.56], [0.32, 8.76, 15.49], [-8.11, 7.4, 15.37], [0.65, 2.34, 15.32], [1.66, 3.31, 15.37], [1.33, 4.67, 15.49], [2.34, 5.65, 15.47], [2.0, 7.01, 15.49], [-6.42, 5.65, 15.37], [-6.76, 7.01, 15.32], [-5.75, 7.98, 15.28], [3.01, 2.92, 15.36], [4.02, 3.9, 15.39], [3.69, 5.26, 15.4], [-4.74, 3.9, 15.39], [-5.08, 5.26, 15.36], [-4.07, 6.24, 15.37], [5.37, 3.51, 15.4], [-3.05, 2.14, 15.39], [-3.39, 3.51, 15.4], [-2.38, 4.48, 15.47], [-1.71, 1.75, 15.36], [-0.7, 2.73, 15.37], [3.69, 4.09, 18.67], [-7.1, 4.09, 18.67], [-8.45, 6.44, 18.67], [-3.05, 1.76, 18.67], [-4.41, 4.09, 18.67], [-5.76, 6.43, 18.68], [-7.1, 8.77, 18.68], [-1.71, 4.09, 18.67], [-3.06, 6.42, 18.67], [-4.4, 8.76, 18.68], [1.0, 4.09, 18.67], [-0.36, 6.43, 18.65], [-1.71, 8.77, 18.67], [-4.4, 7.57, 11.88], [-3.04, 7.19, 12.08], [-2.71, 5.84, 12.26], [-1.37, 5.46, 12.41], [-2.03, 8.16, 12.06], [-0.69, 7.79, 12.31], [-1.03, 4.1, 12.23], [0.31, 3.72, 12.05], [-0.36, 6.43, 12.47], [0.99, 6.04, 12.37], [0.31, 8.76, 12.24], [-7.78, 6.05, 12.3], [0.65, 2.35, 11.84], [-4.75, 8.95, 11.79], [1.32, 4.69, 12.13], [2.65, 4.31, 11.88], [1.99, 7.02, 12.28], [-6.11, 4.3, 12.04], [-6.77, 7.02, 12.12], [-5.43, 6.62, 12.04], [3.02, 2.92, 11.77], [-2.37, 9.52, 11.83], [3.68, 5.27, 11.92], [-4.4, 2.55, 11.89], [-5.08, 5.26, 12.02], [-3.71, 4.88, 12.08], [5.38, 3.5, 11.85], [-9.46, 7.77, 11.95], [-3.38, 3.52, 12.06], [-2.04, 3.13, 12.11], [-1.71, 1.77, 11.91], [-7.1, 8.36, 11.94], [2.34, 4.87, 20.71], [0.99, 7.2, 20.71], [-9.8, 7.2, 20.71], [-4.4, 2.53, 20.72], [-5.75, 4.86, 20.71], [-7.1, 7.2, 20.72], [-1.7, 2.53, 20.72], [-3.05, 4.86, 20.71], [-4.4, 7.2, 20.72], [-5.75, 9.54, 20.71], [-0.36, 4.87, 20.71], [-1.7, 7.2, 20.71], [-3.05, 9.54, 20.71], [-0.36, 0.19, 1.17], [-1.71, 2.52, 1.18], [-3.05, 4.86, 1.17], [-4.4, 7.2, 1.16], [0.99, 2.52, 1.16], [-0.36, 4.86, 1.17], [-1.7, 7.2, 1.17], [3.69, 2.53, 1.17], [2.34, 4.86, 1.16], [0.99, 7.2, 1.16], [6.38, 2.53, 1.17], [5.04, 4.86, 1.16], [3.69, 7.2, 1.16], [7.74, 3.3, 3.3], [-3.06, 3.3, 3.31], [-4.4, 5.63, 3.31], [1.0, 0.96, 3.31], [-0.35, 3.3, 3.3], [-1.7, 5.63, 3.32], [-3.04, 7.97, 3.31], [2.35, 3.3, 3.29], [0.99, 5.63, 3.3], [-0.35, 7.97, 3.31], [5.04, 3.3, 3.31], [3.7, 5.63, 3.3], [2.34, 7.96, 3.3], [-7.08, 7.17, 5.39], [-1.71, 2.51, 5.44], [-3.05, 4.84, 5.46], [-4.39, 7.18, 5.43], [0.99, 2.52, 5.43], [-0.36, 4.84, 5.44], [-1.69, 7.18, 5.45], [3.7, 2.52, 5.44], [2.34, 4.85, 5.44], [0.99, 7.18, 5.42], [6.39, 2.51, 5.43], [5.04, 4.84, 5.46], [3.7, 7.18, 5.43], [-1.67, 0.94, 7.46], [-3.02, 3.26, 7.6], [-4.42, 5.62, 7.58], [-5.76, 7.94, 7.51], [-0.4, 3.26, 7.55], [-1.71, 5.61, 7.6], [-3.04, 7.97, 7.56], [2.34, 3.3, 7.54], [0.98, 5.61, 7.55], [-0.36, 8.0, 7.59], [5.08, 3.27, 7.6], [3.67, 5.64, 7.58], [2.33, 7.96, 7.52], [-2.39, 1.33, 9.78], [-3.08, 4.87, 9.63], [-4.38, 7.19, 9.59], [0.92, 2.47, 9.58], [-0.37, 4.82, 9.6], [-1.71, 7.19, 9.61], [3.64, 2.53, 9.63], [2.3, 4.83, 9.6], [0.96, 7.16, 9.56], [4.95, 4.88, 9.64], [-5.76, 4.82, 9.67], [-6.99, 7.08, 9.58]]}, "notes_on_the_results": {"doubts": ["For Cu on a site, at the interface: in RPBE+D4, the program warns that its dispersion energy in the cell without the defect may not compare with other structures'.", "For Cu on a site, at the interface: in RPBE+D4, the program warns that its dispersion energy at its lowest form may not compare with other structures'.", "For Cu in place of Ru, with one Ru vacancy, at the interface: in RPBE+D4, the program warns that its dispersion energy in the cell without the defect may not compare with other structures'.", "For Cu in place of Ru, with one Ru vacancy, at the interface: in RPBE+D4, the program warns that its dispersion energy at its lowest form may not compare with other structures'.", "For Cu in place of Ru, with one Ru vacancy, at the interface: in RPBE+D4, the program warns that its dispersion energy at its highest point along [2-1-10] may not compare with other structures'.", "For Cu in place of Ru, with one Ru vacancy, at the interface: in RPBE+D4, the program warns that its dispersion energy at its highest point along [01-10] may not compare with other structures'."]}, "run_times": ["r²SCAN+rVV10 stresses of the perfect crystal, for its lattice, in the DFT code (2 atoms): 25 s on 16 vCPUs (AMD EPYC).", "search for forms and paths on the learned potential PET-MAD, 15 runs (95 to 155 atoms): 2 to 3,125 s each on 8 vCPUs (AMD EPYC, Intel Xeon).", "search for forms and paths on the learned potential PET-MAD, 2 runs (154 to 156 atoms): 1,816 to 1,851 s each on 16 vCPUs (AMD EPYC, Intel Xeon).", "force constants on the learned potential PET-MAD, from which DFT's optimiser starts, 12 runs (154 to 155 atoms): 73 to 494 s each on 8 vCPUs (AMD EPYC, Intel Xeon).", "r²SCAN+rVV10 relaxations of forms, paths and saddles in the DFT code, 13 runs (154 to 155 atoms): 31 to 245 s each on one H100.", "r²SCAN+rVV10 single point, with a search for lower electronic states, in the DFT code, 10 runs (154 to 155 atoms): 63 to 94 s each on one H100.", "rev-vdW-DF2 stresses of the perfect crystal, for its lattice, in the DFT code (2 atoms): 16 s on 16 vCPUs (AMD EPYC).", "rev-vdW-DF2 single point, with a search for lower electronic states, in the DFT code, 5 runs (154 to 155 atoms): 25 to 50 s each on one H100.", "RPBE+D4 stresses of the perfect crystal, for its lattice, in the DFT code (2 atoms): 14 s on 16 vCPUs (AMD EPYC).", "RPBE+D4 single point, with a search for lower electronic states, in the DFT code, 4 runs (154 to 155 atoms): 24 to 29 s each on one H100.", "r²SCAN+rVV10 single point, with a search for lower electronic states, in the DFT code (155 atoms): 83 s on one H200.", "RPBE+D4 single point, with a search for lower electronic states, in the DFT code (155 atoms): 35 s on one H200.", "r²SCAN+rVV10 relaxations of forms, paths and saddles in the DFT code, 8 runs (95 to 96 atoms): 219 to 917 s each on 8 vCPUs (AMD EPYC 9755).", "r²SCAN+rVV10 single point, with a search for lower electronic states, in the DFT code, 6 runs (95 to 96 atoms): 656 to 1,494 s each on 8 vCPUs (AMD EPYC, AMD EPYC 9755).", "rev-vdW-DF2 single point, with a search for lower electronic states, in the DFT code, 5 runs (95 to 96 atoms): 323 to 659 s each on 8 vCPUs (AMD EPYC, AMD EPYC 9755).", "RPBE+D4 single point, with a search for lower electronic states, in the DFT code, 5 runs (95 to 96 atoms): 285 to 707 s each on 8 vCPUs (AMD EPYC, AMD EPYC 9755)."]}